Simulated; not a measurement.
{"formula": "Y8CuGe5", "space_group": "I-4", "property": "magnetic ground state among collinear orders", "method": {"name": "r²SCAN", "program": "dft", "known_error": "On metals with no moment on V to Ni or in an f shell in our tests, it told rightly whether a magnet has a net moment or is an antiferromagnet in 4 of 7, gave moments to 7 of 18 that have no magnetic order, and made weak magnets' moments several times too large. Its competing phases and elements may have used any of our builds. Put on one zero, their energies agreed within 0.13 meV per atom in nine of ten, but about one magnetic run in fifty ended in another state."}, "notes": ["The moments are spins alone, and a site's is that within a sphere whose radius is about 0.4 of its atom's shortest bond.", "A label such as Y1 counts that element's sites, in the structure's order.", "The polarisation is averaged over about 0.1 eV."], "caution": "Some of these results are doubtful; see the notes after them.", "structure": {"cell": {"a": 8.78, "c": 8.906}, "sites": [["Y", "8g", 0.064, 0.3135, 0.943], ["Y", "8g", 0.0691, 0.1864, 0.3142], ["Cu", "2a", 0, 0, 0], ["Ge", "2c", 0, 0.5, 0.25], ["Ge", "8g", 0.1269, 0.2505, 0.627]], "relaxed_in": "r²SCAN", "starting_structure": "a guess, made by putting other elements into a known structure and scaling its cell"}, "values": {"magnetic_order": "ferromagnetic", "kind_of_order_is_decided_in_this_method": false, "net_moment_μB_per_formula_unit": 0.84, "magnetisation_T": 0.029, "site_moments_μB": {"Y1": 0.05, "Cu": 0.05}, "spin_polarisation_at_fermi_level_percent": 18, "list_of_orders": [{"order": "parallel spins", "energy_meV_per_magnetic_atom": 0}, {"order": "no moments", "energy_meV_per_magnetic_atom": 1.5}]}, "ground_state": {"method": "r²SCAN", "program": "dft", "energy_above_hull_meV_per_atom": 61}, "notes_on_the_results": {"notes": ["By their coarse meshes of k-points, the list's energies can be several meV off.", "The magnetic order is undecided, since no order with opposed spins was tried. The values are for parallel spins. DFT often gives a metal weak moments that the real one lacks, so this one's may not be real.", "This is the lowest state found from two collinear starts. The list's distances and energies, per magnetic atom, are from rougher runs with fewer k-points, on the structure relaxed from parallel spins. With the full k-points, and relaxed only where that promised a gain, the best other state lies 1.2 meV per magnetic atom higher. The atoms that count as magnetic here are half of the Y and all of the Cu."]}}